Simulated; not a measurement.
{"reaction": "Cu(acac)2 + HCl → Cu(acac)Cl + Hacac", "what": "Protolysis in the gas: the Cl of HCl takes the place of acac on Cu, and that leaves with its H.", "abbreviations": {"Hacac": "acetylacetone (enol), C5H8O2", "acac": "acetylacetonate, C5H7O2"}, "about": "One reaction of two uncharged molecules in the gas. The first is a precursor for atomic layer or chemical vapour deposition, a fragment of one or the product of its earlier exchanges, and the other a co-reactant, etchant, by-product or radical that it may meet. Such reactions run where doses overlap, and are only analogues of those on a surface. The reaction was listed by rule, so the same pair may react faster in another way, and its molecules may never have been made. Each is taken as a monomer, though some, such as BH3 and many of Al's, dimerise. Formulas show which atoms are joined, and no multiple bonds.", "method": {"program": "PySCF 2.15.1, in Gaussian basis sets with density fitting. Elements beyond Kr have scalar-relativistic core potentials, and lighter ones no relativity.", "search": "The learned potential OrbMol-v2 searched each molecule's shapes, conformers and spins. It sought the path from random guesses with the bonds half made, and by drawing the free molecules together, and followed each saddle down on both sides. Isomers of one complex are taken to interconvert freely.", "structures": "The lowest few forms of each molecule and the lowest path's saddles were relaxed in ωB97X-D3(BJ), in def2-TZVP with def2-SVP on C and H. So were that path's intermediates, and the reactants' complex and the deepest one where the potential binds them by over 34 kJ/mol, in one whole spin. That functional also gave the harmonic vibrations (by finite differences), the dipoles, the Mayer bond orders and the Hirshfeld charges, whose free atoms are spherical, spin-restricted Hartree–Fock ones.", "energies": "Single points on those structures in def2-TZVPD, with no counterpoise correction. ωB97M-V is the main method, and each molecule has the spin that is lowest in it. Open shells are unrestricted, and so is a singlet saddle, pair's complex or molecule with a partly filled d shell, where ωB97X-D3(BJ) finds that lower. Those states were tested for stability only in that functional, from which the others start. The d⁰ molecules of Cr, Ru and Os were tested too, unless a doubt says otherwise, but are taken as open shells only where all four functionals prefer that by 8 kJ/mol or more, since exact exchange favours it. Other singlet molecules are restricted and untested. r²SCAN has no exact exchange, and usually puts barriers too low. Spin–orbit coupling is left out, but for the levels of free O, OH and halogen atoms, which are from separate first-order PBE0 runs in our DFT code.", "thermal_terms": "Ideal gases at 1 bar, of rigid rotors with unscaled harmonic vibrations, each in one conformer. The entropy of modes under about 100 cm⁻¹ is damped by Grimme's formula. All the methods share these terms.", "rates": "Transition-state theory from the free reactants over each saddle, with Eckart's tunnelling. That is in series with their meeting, as hard spheres 5 Å across, and with the products' parting, by detailed balance with such a meeting (or for a single product, with its falling apart at kT/h). They're forward rates, in the limit of high pressure, with any complex in a steady state. An error of 10 kJ/mol changes one eightfold at 300 °C. The shared entropies' error can be tenfold too, and isn't in the spread."}, "known_errors": ["Against measurements on small molecules, ωB97M-V missed three of our five marks. Its reaction enthalpies are off by 7 kJ/mol on average (8%) in 27 cases with no transition metal, which passed, and by 20 (24%) in 14 with one, which missed. Its 16 rates of abstraction are off threefold on average, which passed. Its 12 other rates are off twentyfold, and their changes between like cases by 106%, which missed. The worst are its only two of transition metals: Ti(NMe2)4 with NH3 is ten million times too slow, for no known reason, and Fe(CO)4 with H2, which changes spin, 20,000 times too fast. Its 20 activation energies are off by 7 kJ/mol (42%), which missed. In that order CCSD(T), which lacks that Ti case, is off by 6%, 16%, elevenfold, eightfold and 21%. Four more cases have no calculated rate. Nearly all the rates are of silanes and germanes, and none is of Mo, W, Ru, Rh or Ir, nor of an exchange between centres, a silylation, an addition to an oxo or a transfer of O.", "In 47 random cases with a rate, most of them small, a separate search from other random starts gave one over ten times higher in 1 (2%), by 300,000 times, and over ten times lower in 2.", "DFT refines only the potential's lowest saddle for a stage, unless that fails. "], "molecules": {"Cu(acac)2": {"spin": "doublet", "reacting_bonds": ["Cu–O 1.92 Å, order 0.58; summed over that group's 2 donor atoms, 1.16"], "charges_e": ["Cu +0.65"], "dipole_D": 0.0, "symmetry_number": 4}, "HCl": {"spin": "singlet", "reacting_bonds": ["H–Cl 1.28 Å, order 0.99"], "dipole_D": 1.26, "symmetry_number": 1}, "Cu(acac)Cl": {"spin": "doublet", "reacting_bonds": ["Cu–Cl 2.11 Å, order 1.03"], "charges_e": ["Cu +0.61"], "dipole_D": 6.9, "symmetry_number": 2}, "Hacac": {"spin": "singlet", "reacting_bonds": ["H–O 1.01 Å, order 0.86"], "dipole_D": 3.23, "symmetry_number": 1}}, "reaction_enthalpy_at_298_K_kJ_mol": {"ωB97M-V": 17.8, "PW6B95-D3(BJ)": 14.5, "PBE0-D3(BJ)": 8.6, "r²SCAN-D4": 14.2, "range": "9.2 kJ/mol, 67% of their mean size", "signs": "agree"}, "of_which_zero_point_kJ_mol": 11.3, "reaction_entropy_at_298_K_J_mol_K": 53.7, "ωB97M-V_reaction_free_energy_at_1_bar_kJ_mol": {"100 °C": -2.5, "200 °C": -8.0, "300 °C": -13.4, "400 °C": -18.7}, "paths": [{"whole_spin": "doublet", "tries": 176, "path": "The lowest found. A lower one may exist.", "stages": [{"saddle_between": "the reactants' complex and the products' complex, by descents in DFT", "imaginary_mode_cm-1": "69i", "enthalpy_over_the_free_reactants_at_298_K_kJ_mol": {"ωB97M-V": 21.4, "PW6B95-D3(BJ)": 27.1, "PBE0-D3(BJ)": 22.7, "r²SCAN-D4": 25.2, "range": "5.7 kJ/mol, 24% of their mean size", "signs": "agree"}, "of_which_zero_point_kJ_mol": 11.1, "entropy_at_298_K_J_mol_K": -133.4, "parting": ["Cu–O 2.02 Å, order 0.41; summed over that group's 2 donor atoms, 0.62", "H–Cl 1.99 Å, order 0.23"], "forming": ["Cu–Cl 2.43 Å, order 0.50", "H–O 1.01 Å, order 0.79"], "charge_on_the_first_reactants_atoms_e": 0.34, "spin_on_them": 1.0, "structure_Å": "Cu 0.00 0.00 0.00; C 1.73 -0.88 3.69; H 2.79 -0.72 3.44; H 1.37 0.04 4.19; H 1.63 -1.73 4.38; C 0.95 -1.07 2.42; O 1.07 -0.14 1.57; C 0.17 -2.24 2.25; H 0.16 -2.96 3.06; C -0.53 -2.55 1.08; C -1.27 -3.86 0.97; H -1.11 -4.50 1.85; H -0.93 -4.39 0.06; H -2.34 -3.66 0.85; O -0.62 -1.80 0.05; C -2.06 1.49 -3.65; H -2.92 1.68 -2.99; H -2.28 0.60 -4.26; H -1.92 2.36 -4.31; C -0.86 1.24 -2.79; O -0.95 0.14 -2.02; C 0.24 2.04 -2.78; H 0.29 2.84 -3.53; C 1.32 1.98 -1.82; C 2.51 2.88 -2.08; H 2.17 3.93 -2.04; H 2.91 2.70 -3.09; H 3.28 2.71 -1.32; O 1.33 1.29 -0.79; Cl -2.18 1.05 0.32; H -1.78 0.22 -1.45"}], "lowest_complexes_found": [{"what": "the products' complex", "enthalpy_over_the_free_reactants_at_298_K_kJ_mol": {"ωB97M-V": -36.3, "PW6B95-D3(BJ)": -34.6, "PBE0-D3(BJ)": -39.4, "r²SCAN-D4": -35.3, "range": "4.8 kJ/mol, 13% of their mean size", "signs": "agree"}, "entropy_at_298_K_J_mol_K": -123.0, "parting": ["Cu–O 2.04 Å, order 0.35", "H–Cl 4.12 Å, order 0.00"], "forming": ["Cu–Cl 2.19 Å, order 0.89", "H–O 1.00 Å, order 0.90"], "charge_on_the_first_reactants_atoms_e": 0.29, "spin_on_them": 0.9}, {"what": "the reactants' complex", "enthalpy_over_the_free_reactants_at_298_K_kJ_mol": {"ωB97M-V": -32.4, "PW6B95-D3(BJ)": -31.8, "PBE0-D3(BJ)": -34.8, "r²SCAN-D4": -34.6, "range": "3.0 kJ/mol, 9% of their mean size", "signs": "agree"}, "entropy_at_298_K_J_mol_K": -114.3, "parting": ["Cu–O 1.92 Å, order 0.59; summed over that group's 2 donor atoms, 1.10", "H–Cl 1.30 Å, order 0.93"], "forming": ["Cu–Cl 4.42 Å, order 0.00", "H–O 1.93 Å, order 0.04"], "charge_on_the_first_reactants_atoms_e": 0.08, "spin_on_them": 1.0}]}], "rates": {"°C": [100, 200, 300, 400], "log10_rate_constant_cm3_per_molecule_and_s": {"ωB97M-V": [-16.4, -15.7, -15.2, -14.8], "PW6B95-D3(BJ)": [-17.2, -16.3, -15.7, -15.2], "PBE0-D3(BJ)": [-16.6, -15.8, -15.3, -14.9], "r²SCAN-D4": [-17.0, -16.1, -15.5, -15.1], "range": [0.8, 0.6, 0.5, 0.4]}, "ωB97M-V_log10_chance_per_collision": [-7.0, -6.3, -5.8, -5.5], "ωB97M-V_limited_at_300_°C_by": "a saddle", "ωB97M-V_tunnelling_factor_at_the_highest_saddle": [1.0, 1.0, 1.0, 1.0]}, "run_times": ["search over shapes, conformers and spins, with the learned potential OrbMol-v2 (29 atoms): 70 s on 16 vCPUs (Intel Xeon).", "ωB97X-D3(BJ) relaxations and vibrations, and single points in four functionals, in PySCF (29 atoms): 5,651 s on 16 vCPUs (AMD EPYC).", "search over shapes, conformers and spins, with the learned potential OrbMol-v2, 3 runs (2 to 16 atoms): 10 to 67 s each on 4 vCPUs (AMD EPYC).", "ωB97X-D3(BJ) relaxations and vibrations, and single points in four functionals, in PySCF (2 atoms): 8 s on 4 vCPUs (AMD EPYC).", "ωB97X-D3(BJ) relaxations and vibrations, and single points in four functionals, in PySCF, 2 runs (15 to 16 atoms): 399 to 1,655 s each on 8 vCPUs (AMD EPYC, Intel Xeon).", "search for a reaction's path, with the learned potential OrbMol-v2, 2 runs (31 atoms): 1,028 to 1,748 s each on 16 vCPUs (AMD EPYC).", "ωB97X-D3(BJ) saddle search and vibrations, and single points in four functionals, in PySCF (31 atoms): 26,169 s on 16 vCPUs (AMD EPYC).", "ωB97X-D3(BJ) relaxation of a complex, its vibrations, and single points in four functionals, in PySCF, 2 runs (31 atoms): 10,585 to 13,666 s each on 16 vCPUs (AMD EPYC)."]}